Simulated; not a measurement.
{"property": "segregation of a dopant, solute or vacancy to a planar fault", "host": "Cu", "host_structure": "fcc", "fault": "top of the slip by 1/6[1 1 -2] on (1 1 1)", "guest": "Ca on a site of Cu", "series": ["Guests on sites of Cu at the top of the slip by 1/6[1 1 -2] on (1 1 1) in fcc Cu"], "definition": "A segregation energy is that of the cell with the guest at a site, less that with it at the reference, 11.4 Å from the fault's middle. A negative one means that the fault binds the guest. The crystal has slipped by 0.53 of the vector, where its energy is highest, so a negative one lowers the barrier to slip.", "method": "r²SCAN, with plane waves and PAW, in a fixed periodic cell of 132 sites, in which the faults lie 23 Å apart and the guest 8.8 Å from its images. The learned potential PET-MAD, which knows no charge, relaxed 15 starts, with the guest or its neighbours pushed off each site. r²SCAN relaxed every atom, from each ideal site, keeping each start's symmetry, with each atomic plane's centre held sideways. The plane waves faded out smoothly about a cutoff of 450 eV, with Gaussian smearing of 0.2 eV, and energies are taken to zero width. It was relaxed on 4×4×1 k-points, and its energy is on 7×7×2. The DFT code's search for lower electronic states ran on each final structure, on the coarser mesh, and included magnetic ones. PBEsol and RPBE repeated the main sites as single points on r²SCAN's structures, at 360 and 360 eV. The structures were scaled by 0.997 for PBEsol and 1.027 for RPBE, which brings the pure host to that functional's own volume. There is no spin–orbit coupling, and no vibration or temperature. Neighbours are listed out to 3.08 Å, or to 1.22 times the nearest one's distance if that is more.", "known_errors": "These segregation energies haven't been checked against measurements. Wider or longer cells, or denser k-meshes, moved the energies of ten substitutional solutes in nonmagnetic elemental metals by 0.005 eV (5%) on average, and at most by 0.02. Larger cells weren't tried in compounds. A search with three times the starts and no symmetry changed one of 13 cases drawn at random, none of them an interstitial, by over 0.01 eV. That was Ni in TiN, by 0.06, which can leave its site in several directions. A metal's expansion is an estimate, corrected by the finer mesh's stress and a guessed stiffness, and can differ by 0.05 Å from its relaxed structure's.", "segregation_energy_on_the_site_nearest_the_fault's_middle_eV": {"r2SCAN": -0.202, "PBEsol": -0.2, "RPBE": -0.181}, "agreement": "The methods agree on the sign. They span 0.021, or 11% of their mean size.", "sites": [{"height_ang": -1.06, "segregation_energy_eV": {"r2SCAN": -0.202, "PBEsol": -0.2, "RPBE": -0.181}, "r2SCAN": {"without_the_guest": {"neighbours_ang": "2 Cu at 2.471, 9 Cu at 2.529, 1 Cu at 3.018, 1 Cu at 3.081", "bader_charge_e": 0.0}, "neighbours_ang": "4 Cu at 2.630, 4 Cu at 2.666, 3 Cu at 2.713, 1 Cu at 2.989, 1 Cu at 3.043", "move_off_the_site_ang": 0.06, "bader_charge_e": 1.2, "segregation_on_the_coarser_mesh_eV": -0.185}}, {"height_ang": -3.13, "segregation_energy_eV": {"r2SCAN": -0.044, "PBEsol": -0.042, "RPBE": -0.039}, "r2SCAN": {"without_the_guest": {"neighbours_ang": "12 Cu at 2.529", "bader_charge_e": 0.0}, "neighbours_ang": "4 Cu at 2.643, 2 Cu at 2.648, 2 Cu at 2.681, 1 Cu at 2.690, 3 Cu at 2.699", "move_off_the_site_ang": 0.03, "bader_charge_e": 1.2, "segregation_on_the_coarser_mesh_eV": -0.049}}, {"height_ang": -5.19, "segregation_energy_eV": {"r2SCAN": -0.004}, "r2SCAN": {"without_the_guest": {"neighbours_ang": "12 Cu at 2.528", "bader_charge_e": 0.0}, "neighbours_ang": "6 Cu at 2.645, 6 Cu at 2.684", "move_off_the_site_ang": 0.0, "bader_charge_e": 1.2, "segregation_on_the_coarser_mesh_eV": 0.006}}, {"height_ang": -9.32, "segregation_energy_eV": {"r2SCAN": -0.001}, "r2SCAN": {"without_the_guest": {"neighbours_ang": "12 Cu at 2.528", "bader_charge_e": 0.0}, "neighbours_ang": "6 Cu at 2.646, 6 Cu at 2.682", "move_off_the_site_ang": 0.0, "bader_charge_e": 1.2, "segregation_on_the_coarser_mesh_eV": 0.003}}, {"height_ang": -11.39, "role": "the reference", "stands_at_eV": 0.0, "r2SCAN": {"without_the_guest": {"neighbours_ang": "12 Cu at 2.528", "bader_charge_e": 0.0}, "neighbours_ang": "6 Cu at 2.645, 6 Cu at 2.682", "move_off_the_site_ang": 0.0, "bader_charge_e": 1.2}}], "change_in_the_fault's_energy_for_each_percent_of_those_sites_mJ_per_m2": {"about": "It's an estimate for dilute guests spread at random, with no segregation. One part sums the energies on the 6 atomic planes of Cu nearest the fault, and is uncertain by about 0.9, from the reference alone. The other is from the fault's own stress, as each per cent changes the lattice by +0.418%, taken as alike along all axes.", "r2SCAN": -11.0, "its_parts": {"from_the_sites": -14.4, "from_the_lattice": 3.5}}, "relaxation_volume_at_the_reference_from_the_cell's_pressure_r2SCAN_ang3": 14.4, "clean_fault_r2SCAN": {"energy_mJ_per_m2": 187, "expansion_along_the_normal_ang": 0.06, "volume_for_each_site_ang3": 11.46}, "perfect_crystal_r2SCAN": {"space_group": "Fm-3m (225)", "unstrained_cell_to_which_the_indices_refer": {"a_ang": 3.576, "b_ang": 3.576, "c_ang": 3.576, "alpha": 90.0, "beta": 90.0, "gamma": 90.0}, "bulk_modulus_at_fixed_shape_and_sites_GPa": 162}, "structures_r2SCAN": {"about": "The atoms are those nearest the guest, in Å from it, with z along the fault's normal.", "cell_ang": [[7.585, -4.379, 0.0], [0.0, 8.759, 0.0], [-0.594, -0.343, 22.775]], "at_a_height_of_-1.06_ang": ["Ca 0.000 0.000 0.000", "Cu 1.339 -2.262 -0.030", "Cu -1.289 2.291 -0.030", "Cu -0.628 1.191 2.259", "Cu 0.717 -1.139 2.259", "Cu -1.359 -2.291 -0.073", "Cu -2.663 -0.031 -0.073", "Cu 1.336 2.306 -0.085", "Cu 2.665 0.004 -0.085", "Cu -1.321 -0.763 -2.243", "Cu 0.006 1.528 -2.243", "Cu 1.326 -0.759 -2.243", "Cu -1.854 -1.071 2.086", "Cu 1.930 1.114 2.072", "Cu 0.007 -2.876 -2.116", "Cu -2.487 1.444 -2.116", "Cu 2.502 1.445 -2.143", "Cu -0.575 -3.247 2.072", "Cu -3.100 1.125 2.072", "Cu 3.188 -1.073 2.067", "Cu 0.664 3.298 2.067", "Cu -0.599 -0.346 4.196", "Cu 0.009 -4.360 -0.062", "Cu -3.771 2.187 -0.062", "Cu -1.872 3.335 2.101", "Cu 1.952 -3.289 2.101", "Cu 3.780 2.183 -0.075", "Cu -1.250 3.675 -2.145", "Cu 2.557 -2.920 -2.145", "Cu 3.821 -0.749 -2.160"], "at_the_reference": ["Ca 0.000 0.000 0.000", "Cu 1.322 2.291 0.000", "Cu 2.645 0.000 0.000", "Cu -1.322 -2.291 0.000", "Cu -2.645 0.000 0.000", "Cu 1.323 -2.291 0.000", "Cu -1.323 2.291 0.000", "Cu -1.330 -0.768 -2.198", "Cu -1.330 0.768 2.199", "Cu -0.001 1.536 -2.199", "Cu 0.001 -1.536 2.199", "Cu 1.330 -0.768 -2.199", "Cu 1.330 0.768 2.198", "Cu -2.499 -1.443 2.068", "Cu 2.499 1.443 -2.068", "Cu 2.499 -1.443 2.068", "Cu 0.000 -2.885 -2.068", "Cu 0.000 2.885 2.068", "Cu -2.499 1.443 -2.068", "Cu 3.793 2.190 0.000", "Cu 0.000 4.379 0.000", "Cu 3.793 -2.190 0.000", "Cu 3.814 -0.747 -2.091", "Cu -2.554 2.930 2.091", "Cu -1.260 3.677 -2.091", "Cu -1.260 -3.676 2.091", "Cu 1.260 3.676 -2.091", "Cu 1.260 -3.677 2.091", "Cu 2.554 -2.930 -2.091", "Cu -3.814 0.747 2.091"]}, "run_times": ["r²SCAN relaxation of the perfect crystal, in the DFT code (1 atoms): 12 s on 8 vCPUs (AMD EPYC).", "r²SCAN single points of the perfect crystal, in the DFT code (11 atoms): 170 s on 8 vCPUs (AMD EPYC).", "r²SCAN relaxations and single points along a slip, in the DFT code, 2 runs (11 atoms): 108 to 1,056 s each on 16 vCPUs (AMD EPYC).", "a search of a guest's sites and forms on the learned potential PET-MAD (132 atoms): 46 s on 16 vCPUs (Intel Xeon).", "r²SCAN runs of the wide cell without a guest, in the DFT code, 2 runs (132 atoms): 88 to 477 s each on 16 vCPUs (AMD EPYC).", "r²SCAN relaxation and single point of a guest at one site, in the DFT code, 5 runs (132 atoms): 880 to 1,424 s each on 16 vCPUs (AMD EPYC).", "PBEsol search for the perfect crystal's volume, in the DFT code (1 atoms): 4 s on 8 vCPUs (AMD EPYC).", "PBEsol single points on r²SCAN's structures, in the DFT code, 3 runs (132 atoms): 480 to 584 s each on 16 vCPUs (AMD EPYC).", "RPBE search for the perfect crystal's volume, in the DFT code (1 atoms): 6 s on 8 vCPUs (AMD EPYC).", "RPBE single points on r²SCAN's structures, in the DFT code, 3 runs (132 atoms): 337 to 442 s each on 16 vCPUs (AMD EPYC)."]}